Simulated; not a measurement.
{"material": "P6₃/mmc Zr(0001) on F-43m BeTe(110)", "family": "metals on semiconductors and insulators", "design": {"substrate": "BeTe", "film": "Zr", "fit": 1}, "method": "One abrupt interface between two stoichiometric slabs in vacuum, at 0 K, with the film strained to the substrate. Indices are on the axes of each space group's standard setting. Each crystal was relaxed beforehand in r²SCAN+rVV10 in VASP. The learned potential PET-MAD ranked its faces and endings, and with D3 chose the arrangement, and but for magnetic metals and some other magnets set the film's thinning and inner displacements and each slab's far face, which DFT holds as they are. r²SCAN+rVV10 in our DFT code (PAW, 480 eV, dipole correction) relaxed up to 6 Å on each side of the interface, and the same atoms of each slab alone, for up to three pairs of endings. The values are those of the pair with the highest work of separation less the cost of its two cuts, which is the potential's less what the bare slabs gain in DFT. Band edges are those of the unstrained bulk crystals in HSE06, plus any spin–orbit shift from r²SCAN in VASP, lined up by the atoms' potentials in each slab's middle, and followed to the interface along any field there.", "check_against_measurements": {"summary": "The barriers were compared with published measurements on 249 pairs, whatever face was measured and with a pair's two barriers related by its measured gap, and were 0.45 eV off for electrons and 0.53 for holes (root mean square), with the largest misses on wide gaps. Their differences between two substrates under one metal beat predicting none, though for electrons only narrowly without the gaps of over 5 eV, but those between two metals on one substrate didn't: they were 0.44 eV off against 0.38, though 70% of those measured at 0.2 eV or more had the right sign. The works were compared with those of 62 pairs, mostly from liquid drops on ceramics or glass and then raised by 28% (the median by which the solid metals' calculated surface energies exceed their liquids' measured surface tensions), and were 0.76 J/m² too high on average, most of all on nitrides, SiC and diamond, and their differences were worse than predicting none (1.04 against 0.54 J/m²). The dipole is unchecked. Where two metals' barriers were calculated to differ by 0.65 eV or more, the measured difference was typically a third of that, so a ranking of metals is the calculation's, and may not hold in real contacts. The 25 electron barriers that were calculated at 0.6 eV or less, with 1.5 eV or more for holes, were 0.5 eV too low on average. About a fifth of the library was added after this comparison: most of its magnets, ordered alloys and semimetals, every crystal of over 24 atoms, and those with Pr, Nd or a noble gas. Eleven electron barriers with those metals, seven of them Cr's, were then 0.77 eV off, or 0.43 without Cr on BN, which was 2.2 eV too low. Three more were stopped unfinished.", "properties": {"electron barrier": {"bar": "missed, with an error in a change of substrate of 0.63 eV, against a bar of 0.40 and 1.31 for predicting no change", "least_change_taken_as_resolved": "0.65 eV"}, "hole barrier": {"bar": "missed, with an error in a change of substrate of 0.80 eV, against a bar of 0.40 and 1.71 for predicting no change", "least_change_taken_as_resolved": "0.8 eV"}}, "failed": {"a barrier's change between two metals on one substrate": "an error of 0.44 eV, against a bar of 0.40 and 0.38 for predicting no change", "work of separation": "an error in a change of 1.04 J/m², against a bar of 0.45 and 0.54 for predicting no change"}}, "known_limit": "Against measurements of liquid metals on crystals with a gap, this method's works of separation did worse than predicting no change. They are those of ideal, clean faces, and can be many times the measured ones, above all on diamond, SiC and nitrides. Our DFT code often warns that a k-mesh, which is shifted off Γ, lacks the crystal's symmetry. For 107 bulk crystals with that warning, the HSE06 gaps were within 0.1 eV of VASP's. Its effect on the slabs is untested.", "warnings": ["Nothing tests how far the two crystals would react in time, or whether this interface could be grown. Other faces, endings or oxygen contents can give very different values."], "substrate": {"formula": "BeTe", "space_group": "F-43m", "lattice_lengths_A": [5.645, 5.645, 5.645], "face": "(110)", "cells_in_the_ending": 1, "outer_planes_before_relaxing": "BeTe, BeTe at 2.0 Å", "on_the_relaxed_bare_face": "each element's outermost atom lies at a depth of 0.0 Å for Te and 0.6 Å for Be", "hse06_gap_eV": 2.38, "r2scan_rvv10_gap_without_spin_orbit_coupling_eV": 2.3, "spin_orbit_coupling_included": true, "bare_ionisation_energy_eV": 5.42, "bare_electron_affinity_eV": 3.03}, "film": {"formula": "Zr", "space_group": "P6_3/mmc", "lattice_lengths_A": [3.236, 3.236, 5.14], "face": "(0001)", "cells_in_the_ending": 1, "outer_planes_before_relaxing": "Zr, Zr at 2.6 Å", "note": "The lattice lengths are the unstrained crystal's, and the bare levels the strained film's.", "bare_work_function_eV": 4.4}, "fit": "10 cells of Zr(0001) on 4 of BeTe(110), with [1-100] along [001], in 90.1 Å² and 130 atoms; the film is strained by +0.7% and −1.3% in the plane and +0.2% along its normal", "values": {"electron_barrier_eV": 0.97, "hole_barrier_eV": 1.42, "work_of_separation_J_per_m2": 1.91, "shortest_distance_across_A": 2.55, "interface_dipole_eV": 0.4}, "standard_errors": {}, "definitions": {"electron_barrier_eV": "The substrate's conduction edge less the Fermi level.", "hole_barrier_eV": "The Fermi level less the substrate's valence edge.", "work_of_separation_J_per_m2": "The energy to part the interface into two relaxed slabs, with the film still strained.", "shortest_distance_across_A": "The shortest distance between an atom of the substrate and one of the film.", "interface_dipole_eV": "How far joining raises the film's levels against the substrate's, from where a common vacuum level puts them."}, "search": ["the learned potential PET-MAD, with D3's dispersion, relaxed 32 placings, and has a work of separation of 1.97 J/m² for this one", "BeTe ends, before relaxing and in one cell of its face, in BeTe, BeTe at 2.0 Å", "Zr ends, before relaxing and in one cell of its face, in Zr, Zr at 2.6 Å"], "other_endings": [], "bonding": "shortest distance across 2.55 Å (Zr–Be, the film's atom first); contacts within 1.17 times their covalent radii and 0.7 Å of both atoms' shortest: Zr–Be 11.1 per nm² at 2.55–3.00 Å, Zr–Te 13.3 per nm² at 2.89–3.56 Å", "structure": {"cell_A": [[0.0, 5.645, 0.0], [-15.966, 0.0, 0.0], [0.0, 0.0, 44.8]], "symbols": "Be Te Be Te Be Te Be Te Be Te Be Te Be Te Be Te Be Te Be Te Be Te Be Te Be Te Be Te Be Te Be Te Be Te Be Te Be Te Be Te Be Te Be Te Be Te Be Te Be Te Be Te Be Te Be Te Be Te Be Te Be Te Be Te Be Te Be Te Be Te Be Te Be Te Be Te Be Te Be Te Zr Zr Zr Zr Zr Zr Zr Zr Zr Zr Zr Zr Zr Zr Zr Zr Zr Zr Zr Zr Zr Zr Zr Zr Zr Zr Zr Zr Zr Zr Zr Zr Zr Zr Zr Zr Zr Zr Zr Zr Zr Zr Zr Zr Zr Zr Zr Zr Zr Zr", "substrate_atoms": 80, "positions_from_the_learned_potential_A": [[-9.97, 2.41, 7.76], [-11.97, 1.3, 7.12], [-11.97, 0.01, 9.2], [-9.98, 4.24, 9.28], [-9.98, 2.81, 11.27], [-11.97, 1.4, 11.25], [-11.97, 0.0, 13.24], [-9.98, 4.23, 13.24], [-9.98, 2.82, 15.24], [-11.97, 1.41, 15.24], [-11.97, 0.0, 17.23], [-9.98, 4.23, 17.23], [-9.98, 2.82, 19.23], [-11.97, 1.41, 19.23], [-11.98, 5.63, 21.2], [-9.98, 4.23, 21.19], [-9.98, 2.69, 23.03], [-11.99, 1.33, 23.25], [-11.86, 0.05, 25.37], [-9.98, 3.98, 25.07], [-5.98, 2.41, 7.76], [-7.98, 1.3, 7.12], [-7.98, 0.01, 9.2], [-5.98, 4.24, 9.28], [-5.99, 2.81, 11.27], [-7.98, 1.4, 11.25], [-7.98, 0.0, 13.24], [-5.99, 4.23, 13.24], [-5.99, 2.82, 15.24], [-7.98, 1.41, 15.24], [-7.98, 0.0, 17.23], [-5.99, 4.23, 17.23], [-5.99, 2.82, 19.23], [-7.98, 1.41, 19.23], [-7.98, 5.63, 21.2], [-5.99, 4.24, 21.23], [-6.02, 2.82, 23.18], [-7.97, 1.33, 23.25], [-8.11, 0.05, 25.37], [-5.9, 4.11, 25.32], [-1.99, 2.41, 7.76], [-3.99, 1.3, 7.12], [-3.99, 0.01, 9.2], [-1.99, 4.24, 9.28], [-1.99, 2.81, 11.27], [-3.99, 1.4, 11.25], [-3.99, 0.0, 13.24], [-2.0, 4.23, 13.24], [-2.0, 2.82, 15.24], [-3.99, 1.41, 15.24], [-3.99, 0.0, 17.23], [-2.0, 4.23, 17.23], [-2.0, 2.82, 19.23], [-3.99, 1.41, 19.23], [-4.0, 0.01, 21.19], [-2.0, 4.27, 21.21], [-2.0, 2.88, 23.17], [-4.0, 1.49, 23.16], [-4.0, 0.46, 25.27], [-2.0, 4.33, 25.22], [-13.97, 2.41, 7.76], [-15.96, 1.3, 7.12], [-15.96, 0.01, 9.2], [-13.97, 4.24, 9.28], [-13.97, 2.81, 11.27], [-15.96, 1.4, 11.25], [0.0, 0.0, 13.24], [-13.97, 4.23, 13.24], [-13.97, 2.82, 15.24], [-15.97, 1.41, 15.24], [-15.97, 0.0, 17.23], [-13.97, 4.23, 17.23], [-13.97, 2.82, 19.23], [0.0, 1.41, 19.23], [-15.96, 0.01, 21.19], [-13.97, 4.24, 21.23], [-13.95, 2.82, 23.17], [-15.97, 1.49, 23.16], [-0.01, 0.45, 25.27], [-14.06, 4.12, 25.31], [-13.18, 5.18, 37.68], [-11.57, 0.51, 35.25], [-13.16, 5.17, 32.64], [-11.54, 0.64, 30.14], [-13.09, 5.36, 27.76], [-0.4, 5.18, 37.68], [-14.76, 0.51, 35.25], [-0.39, 5.17, 32.64], [-14.81, 0.5, 30.14], [-0.31, 4.99, 27.56], [-14.77, 2.36, 37.68], [-13.16, 3.33, 35.25], [-14.76, 2.35, 32.64], [-13.17, 3.29, 29.97], [-14.81, 2.17, 27.51], [-3.6, 5.18, 37.68], [-1.99, 0.51, 35.25], [-3.59, 5.17, 32.64], [-1.99, 0.48, 30.02], [-3.67, 4.99, 27.56], [-2.0, 2.36, 37.68], [-0.39, 3.33, 35.25], [-1.99, 2.35, 32.64], [-0.42, 3.26, 30.02], [-1.99, 2.12, 27.39], [-6.79, 5.18, 37.68], [-5.18, 0.51, 35.25], [-6.78, 5.17, 32.64], [-5.13, 0.5, 30.15], [-6.86, 5.37, 27.75], [-5.19, 2.36, 37.68], [-3.58, 3.33, 35.25], [-5.18, 2.35, 32.64], [-3.55, 3.26, 30.02], [-5.13, 2.17, 27.52], [-9.98, 5.18, 37.68], [-8.37, 0.51, 35.25], [-9.97, 5.17, 32.64], [-8.4, 0.64, 30.14], [-9.98, 5.5, 27.54], [-8.39, 2.36, 37.68], [-6.78, 3.33, 35.25], [-8.38, 2.35, 32.64], [-6.77, 3.29, 29.97], [-8.38, 2.43, 27.28], [-11.58, 2.36, 37.68], [-9.97, 3.33, 35.25], [-11.57, 2.35, 32.64], [-9.97, 3.43, 29.85], [-11.57, 2.42, 27.28]], "relaxed_positions_A": [[-9.97, 2.41, 7.76], [-11.97, 1.3, 7.12], [-11.97, 0.01, 9.2], [-9.98, 4.24, 9.28], [-9.98, 2.81, 11.27], [-11.97, 1.4, 11.25], [-11.97, 0.0, 13.24], [-9.98, 4.23, 13.24], [-9.98, 2.82, 15.24], [-11.97, 1.41, 15.24], [-11.97, 0.0, 17.23], [-9.98, 4.23, 17.23], [-9.98, 2.82, 19.23], [-11.97, 1.41, 19.23], [-11.98, 5.62, 21.21], [-9.98, 4.22, 21.19], [-9.98, 2.68, 23.05], [-11.99, 1.33, 23.24], [-11.82, 0.14, 25.4], [-9.98, 3.98, 25.09], [-5.98, 2.41, 7.76], [-7.98, 1.3, 7.12], [-7.98, 0.01, 9.2], [-5.98, 4.24, 9.28], [-5.99, 2.81, 11.27], [-7.98, 1.4, 11.25], [-7.98, 0.0, 13.24], [-5.99, 4.23, 13.24], [-5.99, 2.82, 15.24], [-7.98, 1.41, 15.24], [-7.98, 0.0, 17.23], [-5.99, 4.23, 17.23], [-5.99, 2.82, 19.23], [-7.98, 1.41, 19.23], [-7.98, 5.62, 21.21], [-5.99, 4.23, 21.23], [-6.01, 2.81, 23.21], [-7.97, 1.33, 23.24], [-8.14, 0.14, 25.4], [-5.91, 4.07, 25.35], [-1.99, 2.41, 7.76], [-3.99, 1.3, 7.12], [-3.99, 0.01, 9.2], [-1.99, 4.24, 9.28], [-1.99, 2.81, 11.27], [-3.99, 1.4, 11.25], [-3.99, 0.0, 13.24], [-2.0, 4.23, 13.24], [-2.0, 2.82, 15.24], [-3.99, 1.41, 15.24], [-3.99, 0.0, 17.23], [-2.0, 4.23, 17.23], [-2.0, 2.82, 19.23], [-3.99, 1.41, 19.23], [-4.0, 0.0, 21.22], [-2.0, 4.27, 21.21], [-2.0, 2.88, 23.2], [-3.99, 1.48, 23.17], [-3.97, 0.5, 25.34], [-2.0, 4.33, 25.22], [-13.97, 2.41, 7.76], [-15.96, 1.3, 7.12], [-15.96, 0.01, 9.2], [-13.97, 4.24, 9.28], [-13.97, 2.81, 11.27], [-15.96, 1.4, 11.25], [0.0, 0.0, 13.24], [-13.97, 4.23, 13.24], [-13.97, 2.82, 15.24], [-15.97, 1.41, 15.24], [-15.97, 0.0, 17.23], [-13.97, 4.23, 17.23], [-13.97, 2.82, 19.23], [0.0, 1.41, 19.23], [-15.96, 0.01, 21.22], [-13.97, 4.23, 21.23], [-13.94, 2.81, 23.21], [-15.97, 1.48, 23.17], [-0.02, 0.49, 25.34], [-14.05, 4.07, 25.35], [-13.18, 5.17, 37.69], [-11.57, 0.5, 35.26], [-13.17, 5.17, 32.65], [-11.54, 0.7, 30.14], [-13.09, 5.39, 27.75], [-0.41, 5.17, 37.69], [-14.76, 0.5, 35.26], [-0.4, 5.17, 32.65], [-14.83, 0.5, 30.17], [-0.31, 4.98, 27.59], [-14.78, 2.35, 37.69], [-13.17, 3.33, 35.26], [-14.77, 2.35, 32.65], [-13.17, 3.32, 29.95], [-14.81, 2.15, 27.54], [-3.6, 5.17, 37.69], [-1.99, 0.5, 35.26], [-3.59, 5.17, 32.65], [-1.99, 0.5, 30.03], [-3.67, 4.99, 27.59], [-2.01, 2.35, 37.69], [-0.39, 3.33, 35.26], [-1.99, 2.35, 32.65], [-0.42, 3.28, 30.05], [-1.99, 2.13, 27.42], [-6.8, 5.17, 37.69], [-5.18, 0.5, 35.26], [-6.78, 5.17, 32.65], [-5.12, 0.5, 30.17], [-6.86, 5.39, 27.74], [-5.2, 2.35, 37.69], [-3.59, 3.33, 35.26], [-5.19, 2.35, 32.65], [-3.56, 3.28, 30.05], [-5.14, 2.15, 27.54], [-9.99, 5.17, 37.69], [-8.38, 0.5, 35.26], [-9.98, 5.17, 32.65], [-8.41, 0.7, 30.13], [-9.97, 5.5, 27.56], [-8.39, 2.35, 37.69], [-6.78, 3.33, 35.26], [-8.38, 2.35, 32.65], [-6.78, 3.32, 29.95], [-8.38, 2.44, 27.31], [-11.58, 2.35, 37.69], [-9.97, 3.33, 35.26], [-11.57, 2.35, 32.65], [-9.98, 3.49, 29.86], [-11.57, 2.44, 27.31]], "largest_force_eV_per_A": 0.033}, "run_times": ["structure search with the learned potential PET-MAD and D3 (130 atoms): 150 s on 16 vCPUs (Intel Xeon).", "r²SCAN+rVV10 potentials and edges of a bulk crystal in our DFT code (2 atoms): 4 s on 16 vCPUs (AMD EPYC).", "HSE06 band edges of a bulk crystal in our DFT code (2 atoms): 6 s on 16 vCPUs (Intel Xeon).", "r²SCAN+rVV10 relaxation of a slab in our DFT code, 3 runs (50 to 130 atoms): 55 to 331 s each on 16 vCPUs (AMD EPYC).", "r²SCAN+rVV10 single point of a slab in our DFT code, 3 runs (50 to 130 atoms): 41 to 283 s each on 16 vCPUs (AMD EPYC, Intel Xeon)."]}